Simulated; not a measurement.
{"property": "binding of a point defect to a dislocation", "host": "Cu", "host_structure": "fcc", "dislocation": "1/2⟨110⟩ edge dislocation", "burgers_vector": "1/2⟨110⟩, 2.52 Å long", "line": "⟨112⟩", "glide_plane": "{111}", "defect": "interstitial Cl", "series": ["Interstitials at the 1/2⟨110⟩ edge dislocation in Cu, by defect", "Interstitial Cl at the dislocations of Cu, by dislocation", "Interstitial Cl at the 1/2⟨110⟩ edge dislocation in fcc elements, by host"], "definition": "The defect's energy in the perfect crystal less that at its best place found at the core, each over the same cell without it, so that a positive value means attraction. The defect is defined by the atoms added and removed, and may take any shape.", "cell": "A periodic cell of 744 atoms, 8.7 Å long along the line, has two straight dislocations of opposite sign. Each lies 22 Å from the nearest other, and the cell was strained to cancel its mean normal stresses across the line, which leaves shear stresses of up to 0.7 GPa. Like dislocations repeat every 39 Å on a glide plane, which makes a split or spread core narrower than a lone one. One dislocation takes the defect.", "method": "Plane-wave PAW DFT in our DFT code, at 0 K, with no vibrations or spin–orbit coupling. Every run has a cutoff of 330 eV (the middle of its fade, and below the program's default for many elements), with our DFT code's larger frozen core for Cu, and Gaussian smearing of 0.25 eV. PBEsol relaxed the structures, at its own lattice. The values in r²SCAN and RPBE are single points on those, scaled to each one's own volume. Each supercell's energy follows our DFT code's search for lower electronic states, magnetic ones included. The reference is a perfect supercell of 288 atoms with the same length along the line. Forces are under 0.02 eV/Å, with the atoms over 10 Å across the line from the defect held, on a 1×1×2 k-mesh that is shifted by a quarter step. Half-shifted meshes of 2×2×7 and 3×3×7 in the two cells, run from the same moments with no new search, change PBEsol's binding by -0.02 eV, which is added to each method's value. They also decide between places within 0.08 eV.", "search": "At the core the learned potential PET-MAD made 72 relaxations, from unlike hollows and other places and from random leaps. DFT relaxed 4 structures: the lowest of those. The perfect crystal was searched likewise, with 3 in DFT.", "known_errors": "This kind of calculation narrowly missed its check against measurements. r²SCAN gave 9 of 13 bindings within a factor of 1.5 (median error 18%), while H in Al, N in Fe, O in Ta and Ag in Al were 36 to 70% too weak. Differences between like cases had 13 of 16 signs right, but a median error of 53%, where 50% was allowed. That covers only the hosts Al, Fe, Ni, Cu, Ag, Ta and W. In a test with embedded-atom potentials, this cell bound a vacancy 16% more strongly in Al and 26% more strongly in Cu than a cell over twice as wide. In 5 DFT repeats, a line at least half as long again changed the binding by 0.015 eV (3%) on average. In 11 random cases, a search twice as wide and from another seed changed none by over 0.03 eV (3%). On nine bindings in Al, Cu, Mo and W, eight of them in smaller cells, r²SCAN in VASP differed by 0.012 eV (2%) on average, and by at most 0.035 eV (9%). On 27 in Al, Nb and Ta it differed by 0.029 eV (4%) on average, and most for Fe, whose moments differed too: by 0.12 eV (14%) in Ta, and by 0.23 eV in Nb, where our DFT code found no binding. In 58 tests of r²SCAN, PBEsol and RPBE on small cells, these settings gave forces within 0.5% of those at 600 eV with the default cores.", "binding_energy_eV": {"PBEsol": 1.95, "r²SCAN": 2.02, "RPBE": 1.77}, "agreement": "All find attraction. They span 0.25 eV, or 13% of their mean size.", "by_place": {"about": "PBEsol's binding at each unlike place that it relaxed, on the relaxations' mesh, plus the finer meshes' change of the best place's binding. So the other rows can be 0.1 eV off.", "columns": ["x from the core's middle (Å)", "y", "the clean site's volume (% over the crystal's)", "nearest atoms", "binding (eV)"], "rows": [[0.1, 1.3, 3.1, "5 Cu at 2.21–2.33 Å", 1.95], [-3.8, 1.8, 4.6, "6 Cu at 2.15–2.51 Å", 1.74]]}, "structures_in_PBEsol": {"about": "Of the main states. Atoms are given in Å from the guest, with z along the line, and at the core y normal to {111}. The crystal's nearest neighbours are 2.52 Å apart. An interstitial's clean site is the six nearest atoms of the clean cell. A Löwdin charge depends on its basis, and suits only a comparison of the two places.", "clean_core": {"atoms_unlike_the_crystal's_by_common_neighbour_analysis_in_4.36_ang_of_line": {"bcc": 2, "hcp": 10, "other": 8}}, "at_the_core": {"ang_from_the_core's_middle": 1.3, "side": "away from the extra half-plane (stretched)", "clean_site's_Voronoi_volume_percent_over_the_crystal's": 3.1, "nearest_atoms": "5 Cu at 2.21–2.33 Å", "host_atoms_that_moved_over_0.3_bonds": 2, "Lowdin_charge_e": -0.33, "moment_added_to_the_cell_muB": 0.0, "atoms": ["Cl 0.00 0.00 0.00", "Cu -0.06 2.21 -0.01", "Cu 2.02 -0.10 -0.91", "Cu -2.05 -0.09 -0.87", "Cu -0.07 0.01 2.23", "Cu -0.07 -2.28 0.50", "Cu 0.19 -0.04 -2.87", "Cu 1.13 -2.21 -1.74", "Cu -1.23 -2.19 -1.76", "Cu 2.33 -2.18 0.51", "Cu 1.45 1.99 2.16", "Cu -2.45 -2.17 0.50", "Cu -2.90 -0.01 1.59", "Cu -1.41 1.90 -2.31", "Cu 2.96 -0.01 1.48", "Cu 1.42 1.99 -2.26", "Cu -1.48 2.02 2.21", "Cu 2.77 2.05 -0.03", "Cu -2.80 2.04 0.00", "Cu 1.13 -2.15 2.65", "Cu -1.28 -2.11 2.66"]}, "in_the_perfect_crystal": {"nearest_atoms": "6 Cu at 2.10–2.33 Å", "host_atoms_that_moved_over_0.3_bonds": 0, "Lowdin_charge_e": -0.29, "moment_added_to_the_cell_muB": 0.0, "atoms": ["Cl 0.00 0.00 0.00", "Cu -1.38 -1.39 0.75", "Cu 0.43 1.45 1.51", "Cu -1.14 1.41 -1.17", "Cu 0.41 -1.08 -1.88", "Cu 1.85 -1.07 0.57", "Cu 1.71 1.21 -1.00", "Cu -2.25 1.14 1.25", "Cu 0.31 -0.95 2.73", "Cu -2.25 -0.97 -1.65", "Cu 0.32 -3.07 -0.18", "Cu 0.32 3.26 -0.24", "Cu 0.32 1.13 -3.15", "Cu 2.90 1.15 1.26", "Cu 2.91 -0.96 -1.68", "Cu -2.29 -0.91 2.83", "Cu -0.98 1.14 3.44"]}}, "run_times": ["PBEsol relaxation of the host alone in the dipole's cell, with a search for lower electronic states, in our DFT code (744 atoms): 177 s on one H200.", "a search of a defect's sites and shapes, with the learned potential PET-MAD, 2 runs (288 to 744 atoms): 479 to 760 s each on 16 vCPUs (AMD EPYC).", "PBEsol relaxation of the defect in the dipole's cell, with a search for lower electronic states, in our DFT code, 3 runs (745 atoms): 169 to 180 s each on one H100.", "PBEsol relaxation of the defect in the dipole's cell, with a search for lower electronic states, in our DFT code (745 atoms): 168 s on one H200.", "PBEsol relaxation of the host after the guest has left, in the dipole's cell, with a search for lower electronic states, in our DFT code (744 atoms): 169 s on one H200.", "PBEsol single point of the host alone in the dipole's cell, on a finer mesh, in our DFT code (744 atoms): 81 s on one H200.", "PBEsol single point of the defect in the dipole's cell, on a finer mesh, in our DFT code (745 atoms): 121 s on one H100.", "r²SCAN single point of the defect in the dipole's cell, with a search for lower electronic states, in our DFT code (745 atoms): 247 s on one H200.", "r²SCAN single point of the host alone in the dipole's cell, with a search for lower electronic states, in our DFT code (744 atoms): 252 s on one H200.", "RPBE single point of the defect in the dipole's cell, with a search for lower electronic states, in our DFT code (745 atoms): 150 s on one H200.", "RPBE single point of the host alone in the dipole's cell, with a search for lower electronic states, in our DFT code (744 atoms): 149 s on one H200.", "PBEsol relaxation of the host alone in the perfect supercell, with a search for lower electronic states, in our DFT code (288 atoms): 675 s on 16 vCPUs (AMD EPYC).", "PBEsol relaxation of the defect in the perfect supercell, with a search for lower electronic states, in our DFT code, 3 runs (289 atoms): 915 to 1,446 s each on 16 vCPUs (AMD EPYC).", "PBEsol single point of the host alone in the perfect supercell, on a finer mesh, in our DFT code (288 atoms): 26 s on one H200.", "PBEsol single point of the defect in the perfect supercell, on a finer mesh, in our DFT code (289 atoms): 26 s on one H200.", "r²SCAN single point of the defect in the perfect supercell, with a search for lower electronic states, in our DFT code (289 atoms): 1,999 s on 16 vCPUs (AMD EPYC).", "r²SCAN single point of the host alone in the perfect supercell, with a search for lower electronic states, in our DFT code (288 atoms): 1,146 s on 16 vCPUs (AMD EPYC).", "RPBE single point of the defect in the perfect supercell, with a search for lower electronic states, in our DFT code (289 atoms): 1,007 s on 16 vCPUs (AMD EPYC).", "RPBE single point of the host alone in the perfect supercell, with a search for lower electronic states, in our DFT code (288 atoms): 707 s on 16 vCPUs (AMD EPYC)."]}